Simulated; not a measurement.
{"series": "Adsorption of RuCp2 on H-ended (100) faces, beyond DFT", "what_changes": "the semiconductor", "about": "These values are gathered from the members' own records, and the series may have further members that aren't given here. A pair of members is compared in the methods that have both. The methods disagree on it if two put it in opposite orders, each by more than any stated margin, and it's otherwise too close to tell if one is within that margin. Signs are counted likewise. A percentage is null where the mean size is within the margin. Agreement between methods doesn't show that they're right.", "quantities": [{"quantity": "adsorption energy, in eV", "methods_and_checks": ["Plane-wave PAW DFT, with one adsorbate in a periodic slab's cell. A learned potential proposed the poses, r²SCAN+rVV10 relaxed the best, and the other functionals took its lowest structure, which they relaxed again on metals and left as it was elsewhere, so another form may be lower in them. Each value is for the lowest structure found in which the adsorbate stays whole, counted from the clean slab and the free adsorbate, and is negative for binding. A member that reacted in every start, or in effect in its lowest structure, is missing. Reactions weren't searched for and no barrier was calculated, so a member with no remark on a lower product may be only metastable too. Members can also differ in their cell, as each one's coverage shows, and unlike surfaces in their slab's thickness and in how fully they're ended. The methods beyond DFT are single points on r²SCAN+rVV10's structures. The RPA takes the whole slab and PBEsol's orbitals, and rSE adds renormalised single excitations. A CCSD(T)-corrected value is RPA+rSE's on the slab, or failing that r²SCAN+rVV10's, plus CCSD(T)'s difference from it on a capped cluster."], "members": [{"member": "Si(100)-(2×1), with one H on each dimer atom", "note": "0.8 per nm²; no bond to the surface; in r²SCAN+rVV10 its class is unchecked against measurements; in CCSD(T) its class is unchecked against measurements", "CCSD(T)-corrected": -0.53, "RPA+rSE": -0.53, "RPA": -0.43, "r²SCAN+rVV10": -0.53, "rev-vdW-DF2": -0.51, "RPBE-D3": -0.5, "HSE06-D3": -0.65, "ωB97M-V": -0.64}, {"member": "Si₀.₅Ge₀.₅(100)-(2×1), with one H on each dimer atom", "note": "0.8 per nm²; no bond to the surface; in r²SCAN+rVV10 its class is unchecked against measurements; in RPA+rSE its class is unchecked against measurements", "RPA+rSE": -0.56, "RPA": -0.46, "r²SCAN+rVV10": -0.55, "rev-vdW-DF2": -0.5, "RPBE-D3": -0.52, "HSE06-D3": -0.68, "ωB97M-V": -0.66}], "agreement": {"margin": 0.05, "all methods": {"on_each_member's_sign": {"agree": 2, "disagree": 0}, "on_each_pair's_order": {"agree": 0, "disagree": 0, "too_close_to_tell": 1}}, "RPA against RPA+rSE": {"on_each_member's_sign": {"agree": 2, "disagree": 0}, "on_each_pair's_order": {"agree": 0, "disagree": 0, "too_close_to_tell": 1}, "mean_difference": 0.1, "mean_absolute_difference_as_percent_of_the_mean_size": 18.3, "mean_absolute_difference_in_changes_between_members_as_percent_of_their_mean_size": null}, "r²SCAN+rVV10 against RPA+rSE": {"on_each_member's_sign": {"agree": 2, "disagree": 0}, "on_each_pair's_order": {"agree": 0, "disagree": 0, "too_close_to_tell": 1}, "mean_difference": 0.005, "mean_absolute_difference_as_percent_of_the_mean_size": 0.9, "mean_absolute_difference_in_changes_between_members_as_percent_of_their_mean_size": null}, "rev-vdW-DF2 against RPA+rSE": {"on_each_member's_sign": {"agree": 2, "disagree": 0}, "on_each_pair's_order": {"agree": 0, "disagree": 0, "too_close_to_tell": 1}, "mean_difference": 0.04, "mean_absolute_difference_as_percent_of_the_mean_size": 7.3, "mean_absolute_difference_in_changes_between_members_as_percent_of_their_mean_size": null}, "RPBE-D3 against RPA+rSE": {"on_each_member's_sign": {"agree": 2, "disagree": 0}, "on_each_pair's_order": {"agree": 0, "disagree": 0, "too_close_to_tell": 1}, "mean_difference": 0.035, "mean_absolute_difference_as_percent_of_the_mean_size": 6.4, "mean_absolute_difference_in_changes_between_members_as_percent_of_their_mean_size": null}, "HSE06-D3 against RPA+rSE": {"on_each_member's_sign": {"agree": 2, "disagree": 0}, "on_each_pair's_order": {"agree": 0, "disagree": 0, "too_close_to_tell": 1}, "mean_difference": -0.12, "mean_absolute_difference_as_percent_of_the_mean_size": 22.0, "mean_absolute_difference_in_changes_between_members_as_percent_of_their_mean_size": null}, "ωB97M-V against RPA+rSE": {"on_each_member's_sign": {"agree": 2, "disagree": 0}, "on_each_pair's_order": {"agree": 0, "disagree": 0, "too_close_to_tell": 1}, "mean_difference": -0.105, "mean_absolute_difference_as_percent_of_the_mean_size": 19.3, "mean_absolute_difference_in_changes_between_members_as_percent_of_their_mean_size": null}}}]}